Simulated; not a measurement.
{"material": "F-43m TaRuSb(110) on F-43m BP(110)", "family": "junctions of semiconductors and insulators", "design": {"substrate": "BP", "film": "TaRuSb", "fit": 1}, "method": "One abrupt interface between two stoichiometric slabs in vacuum, at 0 K, with the film strained to the substrate. Indices are on the axes of each space group's standard setting. Each crystal was relaxed beforehand in r²SCAN+rVV10 in VASP. The learned potential PET-MAD ranked its faces and endings, and with D3 chose the arrangement, and but for magnetic metals and some other magnets set the film's thinning and inner displacements and each slab's far face, which DFT holds as they are. r²SCAN+rVV10 in our DFT code (PAW, 480 eV, dipole correction) relaxed up to 6 Å on each side of the interface, and the same atoms of each slab alone, for up to three pairs of endings. The values are those of the pair with the highest work of separation less the cost of its two cuts, which is the potential's less what the bare slabs gain in DFT. Band edges are those of the unstrained bulk crystals in HSE06, plus any spin–orbit shift from r²SCAN in VASP, lined up by the atoms' potentials in each slab's middle, and followed to the interface along any field there.", "check_against_measurements": {"summary": "The valence offsets were compared with published measurements on 103 pairs, whatever face was measured, and the conduction offsets on 40, many of them derived from measured gaps. They were 0.91 and 0.93 eV off (root mean square). Half of the valence offsets were within 0.38 eV, but 19 missed by over 1 eV, and the worst by 3.9 eV. Sorted afterwards, those with a face that is said to be made neutral by a partly filled plane, or with a warning of a field, did no better than predicting no change, and those with a gap of over 6 eV were about 1.2 eV off. The work and the dipole are unchecked. About a fifth of the library was added after this comparison: most of its magnets, ordered alloys and semimetals, every crystal of over 24 atoms, and those with Pr, Nd or a noble gas.", "properties": {"valence offset": {"bar": "missed, with a mean error in a change of 0.92 eV, against a bar of 0.35 and 1.76 for predicting no change", "least_change_taken_as_resolved": "0.95 eV"}, "conduction offset": {"bar": "missed, with a mean error in a change of 0.70 eV, against a bar of 0.35 and 1.42 for predicting no change", "least_change_taken_as_resolved": "0.95 eV"}}}, "known_limit": "Our DFT code often warns that a k-mesh, which is shifted off Γ, lacks the crystal's symmetry. For 107 bulk crystals with that warning, the HSE06 gaps were within 0.1 eV of VASP's. Its effect on the slabs is untested.", "warnings": ["Nothing tests how far the two crystals would react in time, or whether this interface could be grown. Other faces, endings or oxygen contents can give very different values."], "caution": "Some of these results are doubtful; see the notes after them.", "substrate": {"formula": "BP", "space_group": "F-43m", "lattice_lengths_A": [4.527, 4.527, 4.527], "face": "(110)", "cells_in_the_ending": 1, "outer_planes_before_relaxing": "BP, BP at 1.6 Å", "on_the_relaxed_bare_face": "each element's outermost atom lies at a depth of 0.0 Å for P and 0.5 Å for B", "hse06_gap_eV": 1.95, "r2scan_rvv10_gap_without_spin_orbit_coupling_eV": 1.38, "spin_orbit_coupling_included": false, "bare_ionisation_energy_eV": 6.09, "bare_electron_affinity_eV": 4.14}, "film": {"formula": "TaRuSb", "space_group": "F-43m", "lattice_lengths_A": [6.141, 6.141, 6.141], "face": "(110)", "cells_in_the_ending": 1, "outer_planes_before_relaxing": "TaRuSb, TaRuSb at 2.2 Å", "on_the_relaxed_bare_face": "each element's outermost atom lies at a depth of 0.0 Å for Sb, 0.3 Å for Ru and 0.3 Å for Ta", "note": "The lattice lengths are the unstrained crystal's, and the bare levels the strained film's.", "hse06_gap_eV": 1.25, "r2scan_rvv10_gap_without_spin_orbit_coupling_eV": 0.86, "spin_orbit_coupling_included": true, "bare_ionisation_energy_eV": 4.92, "bare_electron_affinity_eV": 3.67}, "fit": "1 cell of TaRuSb(110) on 2 of BP(110), with [1-10] along [001], in 29.0 Å² and 89 atoms; the film is strained by +4.3% and +4.3% in the plane and −4.2% along its normal", "values": {"valence_offset_eV": -0.07, "conduction_offset_eV": -0.78, "work_of_separation_J_per_m2": 2.76, "shortest_distance_across_A": 2.27, "interface_dipole_eV": -1.24, "alignment": "between types I and II, as the two valence edges are nearly level"}, "standard_errors": {}, "definitions": {"valence_offset_eV": "The film's valence edge less the substrate's.", "conduction_offset_eV": "The film's conduction edge less the substrate's.", "work_of_separation_J_per_m2": "The energy to part the interface into two relaxed slabs, with the film still strained.", "shortest_distance_across_A": "The shortest distance between an atom of the substrate and one of the film.", "interface_dipole_eV": "How far joining raises the film's levels against the substrate's, from where a common vacuum level puts them."}, "search": ["the learned potential PET-MAD, with D3's dispersion, relaxed 32 placings, and has a work of separation of 2.86 J/m² for this one", "BP ends, before relaxing and in one cell of its face, in BP, BP at 1.6 Å", "TaRuSb ends, before relaxing and in one cell of its face, in TaRuSb, TaRuSb at 2.2 Å"], "other_endings": [], "bonding": "shortest distance across 2.27 Å (Ru–P, the film's atom first); contacts within 1.17 times their covalent radii and 0.7 Å of both atoms' shortest: Ru–P 3.5 per nm² at 2.27 Å, Ru–B 3.5 per nm² at 2.41 Å, Sb–B 3.5 per nm² at 2.43 Å, Ta–B 3.5 per nm² at 2.46 Å, Ta–P 3.5 per nm² at 2.72 Å", "structure": {"cell_A": [[0.0, 4.527, 0.0], [-6.402, 0.0, 0.0], [0.0, 0.0, 57.6]], "symbols": "B P B P B P B P B P B P B P B P B P B P B P B P B P B P B P B P B P B P B P B P B P B P B P B P B P B P B P B P Ta Ru Sb Ta Ru Sb Ta Ru Sb Ta Ru Sb Ta Ru Sb Ta Ru Sb Ta Ru Sb Ta Ru Sb Ta Ru Sb Ta Ru Sb Ta Ru Sb", "substrate_atoms": 56, "positions_from_the_learned_potential_A": [[-1.6, 2.03, 7.41], [-3.2, 1.09, 6.94], [-3.2, 0.0, 8.66], [-1.6, 3.43, 8.68], [-1.6, 2.26, 10.29], [-3.2, 1.13, 10.28], [-3.2, 0.0, 11.88], [-1.6, 3.4, 11.88], [-1.6, 2.26, 13.49], [-3.2, 1.13, 13.49], [-3.2, 0.0, 15.09], [-1.6, 3.4, 15.09], [-1.6, 2.26, 16.69], [-3.2, 1.13, 16.69], [-3.2, 0.0, 18.29], [-1.6, 3.4, 18.29], [-1.6, 2.26, 19.89], [-3.2, 1.13, 19.89], [-3.2, 0.0, 21.49], [-1.6, 3.4, 21.49], [-1.6, 2.26, 23.09], [-3.2, 1.13, 23.09], [-3.2, 4.53, 24.7], [-1.6, 3.4, 24.68], [-1.6, 2.28, 26.27], [-3.18, 1.14, 26.32], [-3.14, 4.52, 27.9], [-1.6, 3.32, 27.96], [-4.8, 2.03, 7.41], [-6.4, 1.09, 6.94], [-6.4, 0.0, 8.66], [-4.8, 3.43, 8.68], [-4.8, 2.26, 10.29], [-6.4, 1.13, 10.28], [0.0, 0.0, 11.88], [-4.8, 3.4, 11.88], [-4.8, 2.26, 13.49], [0.0, 1.13, 13.49], [0.0, 0.0, 15.09], [-4.8, 3.4, 15.09], [-4.8, 2.26, 16.69], [0.0, 1.13, 16.69], [0.0, 0.0, 18.29], [-4.8, 3.4, 18.29], [-4.8, 2.26, 19.89], [0.0, 1.13, 19.89], [0.0, 0.0, 21.49], [-4.8, 3.4, 21.49], [-4.8, 2.26, 23.08], [-0.0, 1.13, 23.09], [-0.0, 4.52, 24.68], [-4.8, 3.39, 24.68], [-4.8, 2.22, 26.26], [-0.03, 1.14, 26.28], [-0.0, 4.52, 27.83], [-4.79, 3.49, 27.7], [-2.58, 1.29, 50.39], [-4.01, 3.55, 50.39], [-5.64, 1.29, 50.66], [-5.68, 3.55, 48.55], [-0.96, 1.29, 48.49], [-2.38, 3.55, 48.41], [-2.52, 1.29, 46.38], [-4.11, 3.55, 46.39], [-5.62, 1.28, 46.44], [-5.71, 3.55, 44.34], [-0.91, 1.28, 44.34], [-2.42, 3.55, 44.34], [-2.5, 1.28, 42.26], [-4.11, 3.55, 42.26], [-5.62, 1.28, 42.26], [-5.71, 3.55, 40.18], [-0.91, 1.28, 40.18], [-2.42, 3.55, 40.18], [-2.5, 1.28, 38.1], [-4.11, 3.55, 38.1], [-5.62, 1.28, 38.1], [-5.71, 3.55, 36.02], [-0.91, 1.28, 36.02], [-2.42, 3.55, 36.02], [-2.5, 1.31, 33.97], [-4.11, 3.53, 33.95], [-5.62, 1.26, 33.95], [-5.67, 3.48, 31.89], [-0.91, 1.34, 31.88], [-2.38, 3.62, 31.91], [-2.49, 1.46, 29.73], [-4.04, 3.35, 29.85], [-5.66, 1.13, 29.86]], "relaxed_positions_A": [[-1.6, 2.03, 7.41], [-3.2, 1.09, 6.94], [-3.2, 0.0, 8.66], [-1.6, 3.43, 8.68], [-1.6, 2.26, 10.29], [-3.2, 1.13, 10.28], [-3.2, 0.0, 11.88], [-1.6, 3.4, 11.88], [-1.6, 2.26, 13.49], [-3.2, 1.13, 13.49], [-3.2, 0.0, 15.09], [-1.6, 3.4, 15.09], [-1.6, 2.26, 16.69], [-3.2, 1.13, 16.69], [-3.2, 0.0, 18.29], [-1.6, 3.4, 18.29], [-1.6, 2.26, 19.89], [-3.2, 1.13, 19.89], [-3.2, 0.0, 21.49], [-1.6, 3.4, 21.49], [-1.6, 2.26, 23.09], [-3.2, 1.13, 23.1], [-3.2, 4.53, 24.72], [-1.6, 3.39, 24.68], [-1.59, 2.27, 26.27], [-3.19, 1.13, 26.34], [-3.13, 4.5, 27.94], [-1.6, 3.3, 27.95], [-4.8, 2.03, 7.41], [-6.4, 1.09, 6.94], [-6.4, 0.0, 8.66], [-4.8, 3.43, 8.68], [-4.8, 2.26, 10.29], [-6.4, 1.13, 10.28], [0.0, 0.0, 11.88], [-4.8, 3.4, 11.88], [-4.8, 2.26, 13.49], [0.0, 1.13, 13.49], [0.0, 0.0, 15.09], [-4.8, 3.4, 15.09], [-4.8, 2.26, 16.69], [0.0, 1.13, 16.69], [0.0, 0.0, 18.29], [-4.8, 3.4, 18.29], [-4.8, 2.26, 19.89], [0.0, 1.13, 19.89], [0.0, 0.0, 21.49], [-4.8, 3.4, 21.49], [-4.8, 2.26, 23.08], [0.0, 1.13, 23.09], [0.0, 4.52, 24.68], [-4.8, 3.39, 24.69], [-4.8, 2.22, 26.28], [-0.03, 1.13, 26.27], [-0.0, 4.52, 27.85], [-4.8, 3.48, 27.74], [-2.59, 1.34, 50.46], [-4.03, 3.6, 50.45], [-5.65, 1.34, 50.72], [-5.69, 3.6, 48.61], [-0.97, 1.34, 48.55], [-2.39, 3.6, 48.47], [-2.53, 1.34, 46.45], [-4.13, 3.6, 46.46], [-5.64, 1.34, 46.5], [-5.72, 3.6, 44.41], [-0.92, 1.34, 44.4], [-2.43, 3.6, 44.4], [-2.52, 1.34, 42.33], [-4.12, 3.6, 42.32], [-5.63, 1.34, 42.32], [-5.72, 3.6, 40.25], [-0.92, 1.34, 40.24], [-2.43, 3.6, 40.24], [-2.52, 1.34, 38.17], [-4.12, 3.6, 38.16], [-5.63, 1.34, 38.16], [-5.72, 3.6, 36.09], [-0.92, 1.34, 36.08], [-2.43, 3.6, 36.08], [-2.52, 1.35, 34.01], [-4.13, 3.59, 34.01], [-5.63, 1.32, 34.0], [-5.68, 3.55, 31.91], [-0.92, 1.38, 31.92], [-2.4, 3.65, 31.95], [-2.49, 1.49, 29.77], [-4.04, 3.38, 29.88], [-5.69, 1.16, 29.87]], "largest_force_eV_per_A": 0.033}, "notes_on_the_results": {"warnings": ["Alone, the slab of TaRuSb has states deep in its gap, as a face that isn't fully reconstructed does. Its bare levels, the dipole and the work may therefore be far from a real surface's, and so may the line-up where the crystals hardly bond."]}, "run_times": ["structure search with the learned potential PET-MAD and D3 (89 atoms): 252 s on 16 vCPUs (AMD EPYC).", "r²SCAN+rVV10 potentials and edges of a bulk crystal in our DFT code, 2 runs (2 to 3 atoms): 5 to 6 s each on 16 vCPUs (AMD EPYC, Intel Xeon).", "HSE06 band edges of a bulk crystal in our DFT code, 2 runs (2 to 3 atoms): 7 to 8 s each on 16 vCPUs (AMD EPYC, Intel Xeon).", "r²SCAN+rVV10 relaxation of a slab in our DFT code, 3 runs (33 to 89 atoms): 31 to 175 s each on 16 vCPUs (AMD EPYC).", "r²SCAN+rVV10 single point of a slab in our DFT code, 3 runs (33 to 89 atoms): 21 to 83 s each on 16 vCPUs (AMD EPYC)."]}